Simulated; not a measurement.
{"formula": "Au2B2Se3S", "space_group": "C2", "property": "band gap", "method": {"name": "HSE06, without phonons or spin–orbit coupling, but for the values that name the coupling", "program": "dft", "known_error": "In our tests on 150 semiconductors to which it gave 1 to 4 eV, HSE06 missed the measured gap by 0.3 eV on average, and was up to about 1 eV too narrow in ionic ones."}, "notes": ["The change that spin–orbit coupling makes to the gap is from HSE06 made self-consistent with it.", "In our tests on 16 gaps under 4 eV, HSE06 with the coupling was 0.2 eV narrower than measured on average, and it can be 1 eV narrower in an ionic crystal."], "caution": "The crystal's structure or ground state is in some doubt; see the notes after the results.", "values": {"band_gap_eV": 1.83, "gap_type": "direct", "valence_top_at": "Γ", "conduction_bottom_at": "Γ", "least_direct_gap_eV": 1.83, "band_gap_with_spin_orbit_eV": 1.76, "least_direct_gap_with_spin_orbit_eV": 1.76}, "structure": {"cell": {"a": 10.797, "b": 5.687, "c": 5.507, "beta": 120.98}, "sites": [["Au", "4c", 0.1133, 0, 0.7947], ["B", "4c", 0.1219, 0.5025, 0.3771], ["Se", "2a", 0, 0.69, 0], ["Se", "4c", 0.2313, 0.2325, 0.3024], ["S", "2b", 0, 0.3539, 0.5]], "relaxed_in": "r²SCAN", "starting_structure": "a guess, made by putting other elements into a structure that a learned potential had relaxed, and scaling its cell"}, "ground_state": {"method": "r²SCAN", "program": "dft", "energy_above_hull_meV_per_atom": 235, "band_gap_eV": 1.28, "band_gap_with_spin_orbit_eV": 1.21, "magnetic_order": "none"}, "notes_on_the_results": {"notes": ["The remaining notes are on the crystal's structure and ground state.", "The crystal's relaxation moved far from the starting structure."]}, "run_times": {"this_property": ["HSE06 single point with band energies (8 atoms, 5×5×5 k-mesh, bands at 7 k-points): 47 s on 16 vCPUs (AMD EPYC).", "HSE06 single point (8 atoms, 3×3×3 k-mesh): 9 s on 16 vCPUs (AMD EPYC).", "HSE06+SOC single point (8 atoms, 3×3×3 k-mesh): 32 s on 16 vCPUs (AMD EPYC).", "Together these used 23 vCPU-minutes."]}}